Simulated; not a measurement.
{"property": "nucleation of a metal on a surface: a small cluster, flat against heaped", "metal": "Mg", "atoms": 4, "substrate": "bare Si(100), with buckled dimers (p(2×2))", "series": ["Mg clusters on bare Si(100), with buckled dimers (p(2×2)), by the number of atoms", "Clusters of 4 atoms on bare Si(100), with buckled dimers (p(2×2)), by the metal", "Clusters of 4 Mg atoms, by the substrate"], "slab": "The slab was cut from the bulk crystal, with 7 atomic layers and an H-capped back. The lowest 2 layers and their H are held. Its cell has 72 atoms. The p(2×2) buckling stands in for the real face's closely related c(4×2).", "method": "Plane-wave PAW DFT, with a dipole correction, a 2×2 k-mesh shifted off Γ and 0.03 eV of Gaussian smearing, from which the energies are extrapolated to none. r²SCAN+rVV10 (cutoff 510 eV) chose the structures. PBEsol (510 eV) and rev-vdW-DF2 (510 eV) relaxed those again wherever they give a value, with no wider search. All are on r²SCAN+rVV10's lattice. HSE06+D3(BJ) (510 eV) gives single points on r²SCAN+rVV10's structures. In the DFT code each final energy had a search for lower electronic states with collinear spins, which doesn't try every magnetic order. There is no spin–orbit, zero-point or thermal term, and no vibrations were calculated. The free atom is in each method's lowest state, which needn't be the real atom's.", "search": "The learned potentials PET-MAD-S v1.6.0 and PET-OMat-S v1.0.0 (with D3) and a third one relaxed 562 random, grown and altered starts, some of them as deep as the lone adatom, and any that split or came within 4.3 Å of its periodic image was dropped. r²SCAN+rVV10 at 450 eV on a 1×1 k-mesh shifted off Γ began to relax 24 of their low structures, and went on with 12, of which 5 had the full settings. A potential also chose some of the relaxations' steps, but every structure here ends on DFT's own forces (at most 0.06 eV/Å, or 0.08 in the other relaxed methods). PBEsol's values for the lone adatom are from another structure, which another search had chosen, and which is 0.13 eV lower in that method. rev-vdW-DF2's values for the lone adatom are from another structure, which another search had chosen, and which is 0.11 eV lower in that method. The lone adatom was relaxed from a structure that another search had found.", "definitions": "A cluster is heaped if an atom sits on top of others, or stands over 1.2 Å above one and clearly further from the slab, so an upright one counts. Any other is called flat, and can be tilted, puckered or even three-dimensional. Either may be a saddle. One under which a bond of the slab has parted counts apart, as reacted. Reactions, alloying and defects weren't searched for. But for their difference, the energies are of the lower of flat and heaped, and a positive binding is a gain.", "known_errors": "This method missed our own marks against measurements. In r²SCAN+rVV10, dimers' binding on metals had a median error of 47% (0.09 eV; always guessing the measured median gives 34%), too strong in 6 of 14, with the right sign in 10 of 11 changes over 0.1 eV. Lone atoms' binding, nearly all on metals, had a median error of 26% (0.53 eV; always guessing the measured median gives 15%), too strong in 21 of 26, with the right sign in 48 of 62 changes over 0.1 eV. Whether the flat cluster of six is the lower gave the observed wetting in 50 of 59 pairs, and wrongly said 'wets' in 9 and 'does not wet' in 0, while guessing that metals alone are wetted gets 50. No nitride, silica or passivated face was among these. A search of twice the effort from another seed, on 25 random pairs of this sort, ended over 0.1 eV lower for 8 of 129 structures and as much higher for 1 (by at most 1.2 eV, or 11% of that one's binding against free atoms). It found 6 forms that the first hadn't, and missed 3. With a denser mesh (and a metal one layer thicker) or a wider sheet, the binding per atom of 12 clusters of four against free atoms moved by at most 0.09 eV (2%). Heaped less flat moved by at most 0.11 eV (10% of its mean size), but for one case whose new search missed the lowest heap, by 2.0 eV.", "doubts": ["Some of these results are doubtful; see the notes after them."], "energies_eV": {"heaped less flat, for the whole cluster (positive if flat is lower)": {"r²SCAN+rVV10": 1.86, "PBEsol": 1.54, "rev-vdW-DF2": 1.59, "HSE06+D3(BJ)": 1.56}, "binding per atom, against lone adatoms": {"r²SCAN+rVV10": -0.06, "PBEsol": 0.13, "rev-vdW-DF2": 0.04, "HSE06+D3(BJ)": 0.02}, "binding of the last atom, against a lone adatom": {"r²SCAN+rVV10": 0.26, "PBEsol": 0.49, "rev-vdW-DF2": 0.43}, "energy per atom over the bulk metal": {"r²SCAN+rVV10": -0.35, "PBEsol": -0.28, "rev-vdW-DF2": -0.37}, "binding per atom, against free atoms": {"r²SCAN+rVV10": 2.17, "PBEsol": 1.99, "rev-vdW-DF2": 1.74, "HSE06+D3(BJ)": 2.05}, "binding against two clusters, of 2 and 2 atoms": {"r²SCAN+rVV10": 0.04, "PBEsol": 0.66, "rev-vdW-DF2": 0.72, "HSE06+D3(BJ)": 0.37}}, "agreement_on_the_sign": {"heaped less flat, for the whole cluster (positive if flat is lower)": "all 4 methods agree", "binding per atom, against lone adatoms": "the methods disagree"}, "structures_in_r²SCAN+rVV10": {"surface_cell_ang": [[10.87, 0.0], [0.0, 10.87]], "flat": {"shape": "planar", "raised_atoms": 0, "distances_between_neighbours_ang": [2.84, 3.11, 3.81], "each_atom's_nearest_in_the_slab_ang": ["Si 2.61, Si 2.72, Si 2.98", "Si 2.68, Si 2.75, Si 2.95", "Si 2.54, Si 2.72, Si 2.87, Si 2.92", "Si 2.62, Si 2.65"], "heights_over_the_clean_slab's_highest_atom_but_H_ang": [1.41, 1.28, 1.35, 0.63], "largest_move_of_a_slab_atom_but_H_ang": 0.71, "atoms'_Hirshfeld_moments_muB": [0.0, 0.0, 0.0, 0.0], "moment_of_the_cell_muB": 0.0, "highest_filled_and_lowest_empty_level_on_the_mesh_from_the_vacuum_eV": [-3.77, -3.31], "binding_within_the_cluster_lifted_off_and_frozen_eV": 0.3, "binding_of_that_frozen_cluster_to_the_slab_eV": 8.37, "distance_to_its_periodic_image_ang": 6.0, "atoms_from_its_middle_ang": ["Mg -2.96 3.40 0.24", "Mg -0.80 1.56 0.11", "Mg 1.35 -0.69 0.19", "Mg 2.40 -4.28 -0.54"], "nearest_slab_atoms_ang": ["Si 3.20 0.03 -1.39", "Si -5.09 2.97 -1.20", "Si 4.01 -6.19 -1.34", "Si 0.54 -2.66 -1.50", "Si 1.42 1.76 -1.39", "Si -2.31 5.50 -1.37", "Si -1.13 -0.81 -1.25", "Si -0.35 0.91 -2.73", "Si -3.36 3.80 -2.69", "Si 2.22 -1.60 -2.80"]}, "heaped": {"shape": "three-dimensional", "raised_atoms": 1, "distances_between_neighbours_ang": [2.88, 3.06, 3.07, 3.18, 3.19], "each_atom's_nearest_in_the_slab_ang": ["Si 2.78", "Si 2.70, Si 2.99, Si 3.08", "Si 2.68, Si 2.75, Si 2.87, Si 2.87, Si 2.91, Si 2.91", "Si 2.70, Si 2.98, Si 3.07"], "heights_over_the_clean_slab's_highest_atom_but_H_ang": [2.04, 1.4, -0.68, 1.4], "largest_move_of_a_slab_atom_but_H_ang": 0.94, "bader_charge_e": 3.5, "atoms'_Hirshfeld_moments_muB": [0.0, 0.0, 0.0, 0.0], "moment_of_the_cell_muB": 0.0, "highest_filled_and_lowest_empty_level_on_the_mesh_from_the_vacuum_eV": [-4.16, -3.79], "binding_within_the_cluster_lifted_off_and_frozen_eV": 1.35, "binding_of_that_frozen_cluster_to_the_slab_eV": 5.46, "distance_to_its_periodic_image_ang": 7.9, "atoms_from_its_middle_ang": ["Mg 0.93 -0.92 1.00", "Mg 0.88 2.07 0.36", "Mg 0.26 -0.27 -1.72", "Mg -2.07 -0.89 0.36"], "nearest_slab_atoms_ang": ["Si -1.60 1.60 -1.22", "Si -4.24 -1.20 -1.23", "Si 1.20 4.24 -1.23", "Si 2.17 -2.17 -1.15", "Si -1.11 -1.66 -3.82", "Si 1.66 1.11 -3.82", "Si 0.41 -3.05 -2.54", "Si 3.05 -0.41 -2.54", "Si -2.55 -0.16 -2.59", "Si 0.16 2.55 -2.59"]}}, "states_in_HSE06+D3(BJ)": {"flat": {"moment_of_the_cell_muB": 0.0, "highest_filled_and_lowest_empty_level_on_the_mesh_from_the_vacuum_eV": [-3.83, -3.14]}, "heaped": {"moment_of_the_cell_muB": 0.0, "highest_filled_and_lowest_empty_level_on_the_mesh_from_the_vacuum_eV": [-4.27, -3.68]}, "clean slab": {"band_edges_from_the_vacuum_on_a_2x2_mesh_through_Gamma_eV": [-5.52, -4.79]}, "D3's_part_of_heaped_less_flat_which_can_jump_with_coordination_eV": -0.31}, "lone_adatom": {"binding_against_the_free_atom_eV": {"r²SCAN+rVV10": 2.23, "PBEsol": 1.86, "rev-vdW-DF2": 1.69, "HSE06+D3(BJ)": 2.03}, "in_r²SCAN+rVV10": {"each_atom's_nearest_in_the_slab_ang": ["Si 2.62, Si 2.63"], "heights_over_the_clean_slab's_highest_atom_but_H_ang": [0.76], "largest_move_of_a_slab_atom_but_H_ang": 0.84, "bader_charge_e": 1.39, "atoms'_Hirshfeld_moments_muB": [0.0], "moment_of_the_cell_muB": 0.0, "highest_filled_and_lowest_empty_level_on_the_mesh_from_the_vacuum_eV": [-4.66, -3.88]}}, "free_atom's_unpaired_electrons": {"r²SCAN+rVV10": 0.0, "PBEsol": 0.0, "rev-vdW-DF2": 0.0, "HSE06+D3(BJ)": 0.0}, "bulk_metal_cohesive_energy_eV": {"r²SCAN+rVV10": 1.82, "PBEsol": 1.72, "rev-vdW-DF2": 1.37}, "clean_slab_in_r²SCAN+rVV10": {"band_edges_from_the_vacuum_on_a_2x2_mesh_through_Gamma_eV": [-5.36, -4.98]}, "other_runs": "Those of the lone adatom, the clean slab and the other references are in this pair's record of two atoms, and each smaller cluster's in its own.", "notes_on_the_results": {"doubts": ["Under the lone adatom, a slab atom over 4.5 Å away moved by 0.8 Å, so its energy may include a change of the surface itself.", "Under the heaped cluster, a slab atom over 4.5 Å away moved by 0.9 Å, so its energy may include a change of the surface itself.", "An atom of the heaped cluster lies 0.7 Å below the slab's highest atom but H, and so in the surface or a hollow of it.", "The program questioned the state or energy of the lone adatom in HSE06+D3(BJ) (dispersion_reference_change), the flat cluster in HSE06+D3(BJ) (dispersion_reference_change) and the clean slab in HSE06+D3(BJ) (dispersion_reference_change)."]}, "run_times": ["relaxations with a learned potential, and not DFT, 5 runs (76 atoms): 1 to 22 s each on one shared H100.", "search for a cluster's structures on the learned potential PET-MAD-S v1.6.0 (76 atoms): 567 s on 8 vCPUs (Intel Xeon).", "search for a cluster's structures on the learned potential PET-OMat-S v1.0.0 (76 atoms): 225 s on 8 vCPUs (Intel Xeon).", "r²SCAN+rVV10 points of a first look at a cluster, in the DFT code, 9 runs (76 atoms): 10 to 11 s each on one H100.", "r²SCAN+rVV10 points of a first look at a cluster (first steps chosen on PET-OMat-S v1.0.0, corrected to them), in the DFT code, 7 runs (76 atoms): 16 to 36 s each on one H100.", "r²SCAN+rVV10 points of a first look at a cluster (first steps chosen on PET-MAD-S v1.6.0, corrected to them), in the DFT code, 8 runs (76 atoms): 18 to 31 s each on one H100.", "r²SCAN+rVV10 points that relax a cluster, in the DFT code, 3 runs (76 atoms): 7 to 18 s each on one H100.", "r²SCAN+rVV10 points that relax a cluster (first steps chosen on PET-OMat-S v1.0.0, corrected to them), in the DFT code, 5 runs (76 atoms): 21 to 29 s each on one H100.", "r²SCAN+rVV10 points that relax a cluster (first steps chosen on PET-MAD-S v1.6.0, corrected to them), in the DFT code, 3 runs (76 atoms): 19 to 51 s each on one H100.", "r²SCAN+rVV10 points that relax a cluster, with the search for lower states, in the DFT code, 3 runs (76 atoms): 20 to 24 s each on one H100.", "r²SCAN+rVV10 points that relax a cluster, with the search for lower states (first steps chosen on PET-OMat-S v1.0.0, corrected to them), in the DFT code, 2 runs (76 atoms): 34 to 42 s each on one H100.", "search for a cluster's structures at the lone adatom's depth, on the learned potential PET-MAD-S v1.6.0 (76 atoms): 125 s on 16 vCPUs (AMD EPYC).", "search for a cluster's structures at the lone adatom's depth, on the learned potential PET-OMat-S v1.0.0 (76 atoms): 100 s on 16 vCPUs (AMD EPYC).", "PBEsol points that relax a cluster, with the search for lower states, in the DFT code (76 atoms): 13 s on one H100.", "rev-vdW-DF2 points that relax a cluster, with the search for lower states, in the DFT code (76 atoms): 15 s on one H100.", "HSE06+D3(BJ) single point of a cluster on its slab, with the search for lower states, in the DFT code, 2 runs (76 atoms): 32 to 38 s each on one H100.", "r²SCAN+rVV10 single points of a cluster lifted off its slab, with the search for lower states, in the DFT code, 2 runs (4 atoms): 10 to 18 s each on one H100.", "PBEsol points that relax a cluster, with the search for lower states (first steps chosen on PET-OMat-S v1.0.0, corrected to them), in the DFT code (76 atoms): 20 s on one H100.", "rev-vdW-DF2 points that relax a cluster, with the search for lower states (first steps chosen on PET-OMat-S v1.0.0, corrected to them), in the DFT code (76 atoms): 30 s on one H100."]}